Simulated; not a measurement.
{"reaction": "Co(acac)3 + HCl → Co(acac)2Cl + Hacac", "what": "Protolysis in the gas: the Cl of HCl takes the place of acac on Co, and that leaves with its H.", "abbreviations": {"Hacac": "acetylacetone (enol), C5H8O2", "acac": "acetylacetonate, C5H7O2"}, "about": "One reaction of two uncharged molecules in the gas. The first is a precursor for atomic layer or chemical vapour deposition, a fragment of one or the product of its earlier exchanges, and the other a co-reactant, etchant, by-product or radical that it may meet. Such reactions run where doses overlap, and are only analogues of those on a surface. The reaction was listed by rule, so the same pair may react faster in another way, and its molecules may never have been made. Each is taken as a monomer, though some, such as BH3 and many of Al's, dimerise. Formulas show which atoms are joined, and no multiple bonds.", "method": {"program": "PySCF 2.15.1, in Gaussian basis sets with density fitting. Elements beyond Kr have scalar-relativistic core potentials, and lighter ones no relativity.", "search": "The learned potential OrbMol-v2 searched each molecule's shapes, conformers and spins. It sought the path from random guesses with the bonds half made, and by drawing the free molecules together, and followed each saddle down on both sides. Isomers of one complex are taken to interconvert freely.", "structures": "The lowest few forms of each molecule and the lowest path's saddles were relaxed in ωB97X-D3(BJ), in def2-TZVP with def2-SVP on C and H. So were that path's intermediates, and the reactants' complex and the deepest one where the potential binds them by over 34 kJ/mol, in one whole spin. That functional also gave the harmonic vibrations (by finite differences), the dipoles, the Mayer bond orders and the Hirshfeld charges, whose free atoms are spherical, spin-restricted Hartree–Fock ones.", "energies": "Single points on those structures in def2-TZVPD, with no counterpoise correction. ωB97M-V is the main method, and each molecule has the spin that is lowest in it. Open shells are unrestricted, and so is a singlet saddle, pair's complex or molecule with a partly filled d shell, where ωB97X-D3(BJ) finds that lower. Those states were tested for stability only in that functional, from which the others start. The d⁰ molecules of Cr, Ru and Os were tested too, unless a doubt says otherwise, but are taken as open shells only where all four functionals prefer that by 8 kJ/mol or more, since exact exchange favours it. Other singlet molecules are restricted and untested. r²SCAN has no exact exchange, and usually puts barriers too low. Spin–orbit coupling is left out, but for the levels of free O, OH and halogen atoms, which are from separate first-order PBE0 runs in our DFT code.", "thermal_terms": "Ideal gases at 1 bar, of rigid rotors with unscaled harmonic vibrations, each in one conformer. The entropy of modes under about 100 cm⁻¹ is damped by Grimme's formula. All the methods share these terms.", "rates": "Transition-state theory from the free reactants over each saddle, with Eckart's tunnelling. That is in series with their meeting, as hard spheres 5 Å across, and with the products' parting, by detailed balance with such a meeting (or for a single product, with its falling apart at kT/h). They're forward rates, in the limit of high pressure, with any complex in a steady state. An error of 10 kJ/mol changes one eightfold at 300 °C. The shared entropies' error can be tenfold too, and isn't in the spread."}, "known_errors": ["Against measurements on small molecules, ωB97M-V missed three of our five marks. Its reaction enthalpies are off by 7 kJ/mol on average (8%) in 27 cases with no transition metal, which passed, and by 20 (24%) in 14 with one, which missed. Its 16 rates of abstraction are off threefold on average, which passed. Its 12 other rates are off twentyfold, and their changes between like cases by 106%, which missed. The worst are its only two of transition metals: Ti(NMe2)4 with NH3 is ten million times too slow, for no known reason, and Fe(CO)4 with H2, which changes spin, 20,000 times too fast. Its 20 activation energies are off by 7 kJ/mol (42%), which missed. In that order CCSD(T), which lacks that Ti case, is off by 6%, 16%, elevenfold, eightfold and 21%. Four more cases have no calculated rate. Nearly all the rates are of silanes and germanes, and none is of Mo, W, Ru, Rh or Ir, nor of an exchange between centres, a silylation, an addition to an oxo or a transfer of O.", "In 47 random cases with a rate, most of them small, a separate search from other random starts gave one over ten times higher in 1 (2%), by 300,000 times, and over ten times lower in 2.", "DFT refines only the potential's lowest saddle for a stage, unless that fails. "], "molecules": {"Co(acac)3": {"spin": "singlet", "reacting_bonds": ["Co–O 1.88 Å, order 0.67; summed over that group's 2 donor atoms, 1.35"], "charges_e": ["Co +0.32"], "dipole_D": 0.02, "symmetry_number": 6}, "HCl": {"spin": "singlet", "reacting_bonds": ["H–Cl 1.28 Å, order 0.99"], "dipole_D": 1.26, "symmetry_number": 1}, "Co(acac)2Cl": {"spin": "singlet", "other_spins_over_it_kJ_mol": {"triplet": {"ωB97M-V": 6.4, "PW6B95-D3(BJ)": -3.8, "PBE0-D3(BJ)": -11.2, "r²SCAN-D4": 6.5}, "quintet": {"ωB97M-V": 12.8, "PW6B95-D3(BJ)": -2.5, "PBE0-D3(BJ)": -17.6, "r²SCAN-D4": 14.3}}, "reacting_bonds": ["Co–Cl 2.14 Å, order 0.98"], "charges_e": ["Co +0.34"], "dipole_D": 2.01, "symmetry_number": 2}, "Hacac": {"spin": "singlet", "reacting_bonds": ["H–O 1.01 Å, order 0.86"], "dipole_D": 3.23, "symmetry_number": 1}}, "reaction_enthalpy_at_298_K_kJ_mol": {"ωB97M-V": 75.4, "PW6B95-D3(BJ)": 63.6, "PBE0-D3(BJ)": 56.4, "r²SCAN-D4": 74.3, "range": "19.0 kJ/mol, 28% of their mean size", "signs": "agree"}, "of_which_zero_point_kJ_mol": 8.5, "reaction_entropy_at_298_K_J_mol_K": 58.2, "ωB97M-V_reaction_free_energy_at_1_bar_kJ_mol": {"100 °C": 52.9, "200 °C": 46.0, "300 °C": 39.1, "400 °C": 32.2}, "paths": [{"whole_spin": "singlet", "tries": 208, "path": "The lowest found. A lower one may exist.", "stages": [{"saddle_between": "the reactants' complex and the products' complex, by descents on the potential, whose saddle is like this one", "imaginary_mode_cm-1": "130i", "enthalpy_over_the_free_reactants_at_298_K_kJ_mol": {"ωB97M-V": 104.6, "PW6B95-D3(BJ)": 98.9, "PBE0-D3(BJ)": 97.4, "r²SCAN-D4": 98.3, "range": "7.2 kJ/mol, 7% of their mean size", "signs": "agree"}, "of_which_zero_point_kJ_mol": 9.1, "entropy_at_298_K_J_mol_K": -139.0, "parting": ["Co–O 1.98 Å, order 0.49; summed over that group's 2 donor atoms, 0.59", "H–Cl 1.79 Å, order 0.31"], "forming": ["Co–Cl 3.02 Å, order 0.29", "H–O 1.04 Å, order 0.72"], "charge_on_the_first_reactants_atoms_e": 0.33, "structure_Å": "Co 0.00 0.00 0.00; C -2.67 -2.98 -0.83; H -3.28 -2.41 -1.55; H -3.22 -2.97 0.13; H -2.56 -4.01 -1.18; C -1.34 -2.30 -0.65; O -1.45 -1.08 -0.25; C -0.16 -2.98 -0.90; H -0.23 -4.01 -1.24; C 1.12 -2.42 -0.72; C 2.36 -3.24 -1.00; H 2.93 -2.75 -1.80; H 2.12 -4.27 -1.29; H 2.99 -3.24 -0.10; O 1.34 -1.24 -0.33; C -2.48 3.28 0.35; H -3.06 3.86 -0.37; H -3.14 2.84 1.11; H -1.78 3.95 0.87; C -1.67 2.19 -0.30; O -1.12 1.38 0.52; C -1.56 2.13 -1.69; H -2.08 2.89 -2.29; C -0.73 1.22 -2.36; C -0.53 1.33 -3.85; H -1.31 1.95 -4.33; H 0.45 1.80 -4.01; H -0.51 0.33 -4.30; O -0.05 0.29 -1.82; C -1.06 -0.88 3.98; H -0.86 -1.96 3.92; H -2.11 -0.72 3.70; H -0.90 -0.53 5.01; C -0.19 -0.16 2.98; O -0.11 -0.70 1.85; C 0.44 1.06 3.37; H 0.10 1.55 4.28; C 1.44 1.63 2.62; C 1.96 3.02 2.86; H 1.44 3.51 3.69; H 1.81 3.59 1.93; H 3.04 2.99 3.05; O 2.01 0.93 1.67; Cl 1.79 2.33 -0.69; H 2.24 1.52 0.84"}], "lowest_complexes_found": [{"what": "the reactants' complex", "enthalpy_over_the_free_reactants_at_298_K_kJ_mol": {"ωB97M-V": -36.1, "PW6B95-D3(BJ)": -33.9, "PBE0-D3(BJ)": -38.3, "r²SCAN-D4": -37.7, "range": "4.4 kJ/mol, 12% of their mean size", "signs": "agree"}, "entropy_at_298_K_J_mol_K": -117.1, "parting": ["Co–O 1.89 Å, order 0.67; summed over that group's 2 donor atoms, 1.25", "H–Cl 1.31 Å, order 0.92"], "forming": ["Co–Cl 4.26 Å, order 0.00", "H–O 1.83 Å, order 0.05"], "charge_on_the_first_reactants_atoms_e": 0.08}]}], "rates": {"°C": [100, 200, 300, 400], "log10_rate_constant_cm3_per_molecule_and_s": {"ωB97M-V": [-28.3, -25.1, -23.0, -21.5], "PW6B95-D3(BJ)": [-27.6, -24.5, -22.5, -21.0], "PBE0-D3(BJ)": [-27.3, -24.3, -22.3, -20.9], "r²SCAN-D4": [-27.5, -24.4, -22.4, -21.0], "range": [1.0, 0.8, 0.7, 0.6]}, "ωB97M-V_log10_chance_per_collision": [-18.9, -15.7, -13.7, -12.2], "ωB97M-V_limited_at_300_°C_by": "a saddle", "ωB97M-V_tunnelling_factor_at_the_highest_saddle": [1.0, 1.0, 1.0, 1.0]}, "doubts": ["Some of these results are doubtful; see the notes after them."], "notes_on_the_results": {"doubts": ["Co(acac)2Cl is lower as a triplet in PW6B95-D3(BJ) (4 kJ/mol) and PBE0-D3(BJ) (11 kJ/mol), but every method's values are for the singlet.", "Co(acac)2Cl is lower as a quintet in PW6B95-D3(BJ) (2 kJ/mol) and PBE0-D3(BJ) (18 kJ/mol), but every method's values are for the singlet."]}, "run_times": ["search over shapes, conformers and spins, with the learned potential OrbMol-v2, 2 runs (30 to 43 atoms): 256 to 404 s each on 16 vCPUs (AMD EPYC, Intel Xeon).", "ωB97X-D3(BJ) relaxations and vibrations, and single points in four functionals, in PySCF (43 atoms): 32,077 s on 32 vCPUs (Intel Xeon).", "search over shapes, conformers and spins, with the learned potential OrbMol-v2, 2 runs (2 to 15 atoms): 10 to 67 s each on 4 vCPUs (AMD EPYC).", "ωB97X-D3(BJ) relaxations and vibrations, and single points in four functionals, in PySCF (2 atoms): 8 s on 4 vCPUs (AMD EPYC).", "ωB97X-D3(BJ) relaxations and vibrations, and single points in four functionals, in PySCF (30 atoms): 40,710 s on 16 vCPUs (AMD EPYC).", "ωB97X-D3(BJ) relaxations and vibrations, and single points in four functionals, in PySCF (15 atoms): 399 s on 8 vCPUs (AMD EPYC).", "search for a reaction's path, with the learned potential OrbMol-v2 (45 atoms): 3,873 s on 16 vCPUs (AMD EPYC).", "ωB97X-D3(BJ) saddle search and vibrations, and single points in four functionals, in PySCF (45 atoms): 25,619 s on 32 vCPUs (Intel Xeon).", "ωB97X-D3(BJ) relaxation of a complex, its vibrations, and single points in four functionals, in PySCF (45 atoms): 28,017 s on 32 vCPUs (AMD EPYC).", "search for a reaction's path, with the learned potential OrbMol-v2 (45 atoms): 2,062 s on 32 vCPUs (AMD EPYC)."]}